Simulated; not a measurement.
{"material": "R-3m PtTe(0001) on F-43m BAs(111)B", "family": "metals on semiconductors and insulators", "design": {"substrate": "BAs", "film": "PtTe", "fit": 1}, "method": "One abrupt interface between two stoichiometric slabs in vacuum, at 0 K, with the film strained to the substrate. Indices are on the axes of each space group's standard setting. Each crystal was relaxed beforehand in r²SCAN+rVV10 in VASP. The learned potential PET-MAD ranked its faces and endings, and with D3 chose the arrangement, and but for magnetic metals and some other magnets set the film's thinning and inner displacements and each slab's far face, which DFT holds as they are. r²SCAN+rVV10 in our DFT code (PAW, 480 eV, dipole correction) relaxed up to 6 Å on each side of the interface, and the same atoms of each slab alone, for up to three pairs of endings. The values are those of the pair with the highest work of separation less the cost of its two cuts, which is the potential's less what the bare slabs gain in DFT. Band edges are those of the unstrained bulk crystals in HSE06, plus any spin–orbit shift from r²SCAN in VASP, lined up by the atoms' potentials in each slab's middle, and followed to the interface along any field there.", "check_against_measurements": {"summary": "The barriers were compared with published measurements on 249 pairs, whatever face was measured and with a pair's two barriers related by its measured gap, and were 0.45 eV off for electrons and 0.53 for holes (root mean square), with the largest misses on wide gaps. Their differences between two substrates under one metal beat predicting none, though for electrons only narrowly without the gaps of over 5 eV, but those between two metals on one substrate didn't: they were 0.44 eV off against 0.38, though 70% of those measured at 0.2 eV or more had the right sign. The works were compared with those of 62 pairs, mostly from liquid drops on ceramics or glass and then raised by 28% (the median by which the solid metals' calculated surface energies exceed their liquids' measured surface tensions), and were 0.76 J/m² too high on average, most of all on nitrides, SiC and diamond, and their differences were worse than predicting none (1.04 against 0.54 J/m²). The dipole is unchecked. Where two metals' barriers were calculated to differ by 0.65 eV or more, the measured difference was typically a third of that, so a ranking of metals is the calculation's, and may not hold in real contacts. The 25 electron barriers that were calculated at 0.6 eV or less, with 1.5 eV or more for holes, were 0.5 eV too low on average. About a fifth of the library was added after this comparison: most of its magnets, ordered alloys and semimetals, every crystal of over 24 atoms, and those with Pr, Nd or a noble gas. Eleven electron barriers with those metals, seven of them Cr's, were then 0.77 eV off, or 0.43 without Cr on BN, which was 2.2 eV too low. Three more were stopped unfinished.", "properties": {"electron barrier": {"bar": "missed, with an error in a change of substrate of 0.63 eV, against a bar of 0.40 and 1.31 for predicting no change", "least_change_taken_as_resolved": "0.65 eV"}, "hole barrier": {"bar": "missed, with an error in a change of substrate of 0.80 eV, against a bar of 0.40 and 1.71 for predicting no change", "least_change_taken_as_resolved": "0.8 eV"}}, "failed": {"a barrier's change between two metals on one substrate": "an error of 0.44 eV, against a bar of 0.40 and 0.38 for predicting no change", "work of separation": "an error in a change of 1.04 J/m², against a bar of 0.45 and 0.54 for predicting no change"}}, "known_limit": "Against measurements of liquid metals on crystals with a gap, this method's works of separation did worse than predicting no change. They are those of ideal, clean faces, and can be many times the measured ones, above all on diamond, SiC and nitrides. Our DFT code often warns that a k-mesh, which is shifted off Γ, lacks the crystal's symmetry. For 107 bulk crystals with that warning, the HSE06 gaps were within 0.1 eV of VASP's. Its effect on the slabs is untested.", "warnings": ["Nothing tests how far the two crystals would react in time, or whether this interface could be grown. Other faces, endings or oxygen contents can give very different values."], "caution": "Some of these results are doubtful; see the notes after them.", "substrate": {"formula": "BAs", "space_group": "F-43m", "lattice_lengths_A": [4.78, 4.78, 4.78], "face": "(111)B", "cells_in_the_ending": 4, "outer_planes_before_relaxing": "B, As₄ at 2.1 Å, B₄ at 2.8 Å", "on_the_relaxed_bare_face": "each element's outermost atom lies at a depth of 0.0 Å for B and 0.5 Å for As", "hse06_gap_eV": 1.75, "r2scan_rvv10_gap_without_spin_orbit_coupling_eV": 1.34, "spin_orbit_coupling_included": true, "bare_ionisation_energy_eV": 5.31, "bare_electron_affinity_eV": 3.56}, "film": {"formula": "PtTe", "space_group": "R-3m", "lattice_lengths_A": [3.96, 3.96, 20.328], "face": "(0001)", "cells_in_the_ending": 1, "outer_planes_before_relaxing": "Te, Pt at 1.2 Å, Pt at 2.7 Å", "on_the_relaxed_bare_face": "each element's outermost atom lies at a depth of 0.0 Å for Te and 1.3 Å for Pt", "note": "The lattice lengths are the unstrained crystal's, and the bare levels the strained film's.", "bare_work_function_eV": 4.73}, "fit": "3 cells of PtTe(0001) on 4 of BAs(111)B, with [1-100] along [10-1], in 39.6 Å² and 88 atoms; the film is strained by −1.4% and −1.4% in the plane and +2.2% along its normal", "values": {"electron_barrier_eV": 1.27, "hole_barrier_eV": 0.48, "work_of_separation_J_per_m2": 0.75, "shortest_distance_across_A": 2.12, "interface_dipole_eV": -0.1}, "standard_errors": {}, "definitions": {"electron_barrier_eV": "The substrate's conduction edge less the Fermi level.", "hole_barrier_eV": "The Fermi level less the substrate's valence edge.", "work_of_separation_J_per_m2": "The energy to part the interface into two relaxed slabs, with the film still strained.", "shortest_distance_across_A": "The shortest distance between an atom of the substrate and one of the film.", "interface_dipole_eV": "How far joining raises the film's levels against the substrate's, from where a common vacuum level puts them."}, "search": ["the learned potential PET-MAD, with D3's dispersion, relaxed 32 placings of 2 pairs of endings, and has a work of separation of 0.78 J/m² for this one", "BAs(111)B is made neutral by a partly filled outer plane, and ends, before relaxing and in 4 cells of its face, in B, As₄ at 2.1 Å, B₄ at 2.8 Å", "PtTe ends, before relaxing and in one cell of its face, in Te, Pt at 1.2 Å, Pt at 2.7 Å"], "other_endings": ["in the same DFT with BAs ending in As₃, B₄ at 0.7 Å, As₄ at 2.8 Å, which ranks 0.16 J/m² behind: electron barrier 1.66 eV, hole barrier 0.09 eV, dipole −1.15 eV and work of separation 0.49 J/m², with a bare ionisation energy of 5.98 eV for BAs and Te–As nearest across (its joined cell's furthest atom, of B, moved 0.93 Å; less sure, for charge in r²SCAN's own bands and states deep in a bare slab's gap)"], "bonding": "shortest distance across 2.12 Å (Pt–B, the film's atom first); contacts within 1.17 times their covalent radii and 0.7 Å of both atoms' shortest: Pt–B 2.5 per nm² at 2.12 Å, Te–B 7.6 per nm² at 2.40–2.42 Å, Te–As 7.6 per nm² at 2.93–2.95 Å", "structure": {"cell_A": [[6.761, 0.0, 0.0], [-3.38, 5.855, 0.0], [0.0, 0.0, 48.0]], "symbols": "B B B As As As As B B B B As As As As B B B B As As As As B B B B As As As As B B B B As As As As B B B B As As As As B B B B As As As As B B B B As As As As B Te Pt Pt Te Te Pt Pt Te Te Pt Pt Te Te Pt Pt Te Te Pt Pt Te Te Pt Pt Te", "substrate_atoms": 64, "positions_from_the_learned_potential_A": [[0.07, 3.87, 7.37], [1.69, 1.06, 7.37], [3.32, 3.87, 7.37], [3.5, 1.89, 7.51], [1.69, 5.02, 7.51], [-0.11, 1.89, 7.52], [-1.69, 4.88, 7.57], [1.69, 4.89, 9.66], [3.39, 1.95, 9.66], [-1.69, 4.88, 9.72], [-0.0, 1.95, 9.66], [-1.69, 2.93, 10.37], [-0.0, 0.0, 10.37], [1.69, 2.93, 10.35], [3.39, 0.0, 10.37], [0.0, 0.0, 12.43], [-1.69, 2.93, 12.43], [3.38, -0.0, 12.43], [1.69, 2.93, 12.43], [0.0, 3.9, 13.12], [1.69, 0.98, 13.12], [3.38, 3.9, 13.12], [5.07, 0.98, 13.12], [1.69, 0.98, 15.19], [0.0, 3.9, 15.19], [5.07, 0.98, 15.19], [3.38, 3.9, 15.19], [1.69, 4.88, 15.88], [3.38, 1.95, 15.88], [-1.69, 4.88, 15.88], [0.0, 1.95, 15.88], [3.38, 1.95, 17.95], [1.69, 4.88, 17.95], [0.0, 1.95, 17.95], [-1.69, 4.88, 17.95], [0.0, 0.0, 18.64], [-1.69, 2.93, 18.64], [3.38, -0.0, 18.64], [1.69, 2.93, 18.64], [-1.69, 2.93, 20.71], [-0.0, 0.0, 20.71], [1.69, 2.93, 20.71], [3.38, -0.0, 20.71], [1.69, 0.98, 21.4], [0.0, 3.9, 21.4], [5.07, 0.98, 21.4], [3.38, 3.9, 21.4], [-0.0, 3.9, 23.46], [1.69, 0.97, 23.46], [3.38, 3.9, 23.46], [5.07, 0.97, 23.46], [3.37, 1.95, 24.14], [1.69, 4.87, 24.14], [-0.0, 1.95, 24.14], [-1.69, 4.88, 24.15], [1.67, 4.89, 26.22], [3.39, 1.95, 26.21], [-1.69, 4.88, 26.23], [-0.01, 1.93, 26.21], [-1.69, 2.92, 26.9], [3.37, 5.84, 26.9], [1.68, 2.92, 26.88], [3.37, 0.01, 26.9], [1.68, 2.9, 28.94], [5.06, 0.96, 40.63], [0.55, 0.96, 39.35], [-0.58, 2.91, 37.84], [1.68, 2.91, 36.54], [0.56, 0.97, 33.76], [-0.62, 2.91, 32.47], [5.06, 0.96, 30.96], [0.54, 0.92, 29.6], [1.68, 2.91, 40.63], [3.93, 2.91, 39.35], [2.8, 4.86, 37.84], [-1.7, 4.86, 36.54], [3.91, 2.91, 33.77], [2.82, 4.89, 32.48], [1.68, 2.91, 31.08], [3.97, 2.91, 29.6], [-1.7, 4.86, 40.63], [0.55, 4.86, 39.35], [2.8, 0.96, 37.84], [5.06, 0.96, 36.54], [0.56, 4.84, 33.76], [2.82, 0.93, 32.47], [-1.7, 4.86, 30.96], [0.52, 4.89, 29.61]], "relaxed_positions_A": [[0.07, 3.87, 7.37], [1.69, 1.06, 7.37], [3.32, 3.87, 7.37], [3.5, 1.89, 7.51], [1.69, 5.02, 7.51], [-0.11, 1.89, 7.52], [-1.69, 4.88, 7.57], [1.69, 4.89, 9.66], [3.39, 1.95, 9.66], [-1.69, 4.88, 9.72], [-0.0, 1.95, 9.66], [-1.69, 2.93, 10.37], [-0.0, 0.0, 10.37], [1.69, 2.93, 10.35], [3.39, 0.0, 10.37], [0.0, 0.0, 12.43], [-1.69, 2.93, 12.43], [3.38, 0.0, 12.43], [1.69, 2.93, 12.43], [0.0, 3.9, 13.12], [1.69, 0.98, 13.12], [3.38, 3.9, 13.12], [5.07, 0.98, 13.12], [1.69, 0.98, 15.19], [0.0, 3.9, 15.19], [5.07, 0.98, 15.19], [3.38, 3.9, 15.19], [1.69, 4.88, 15.88], [3.38, 1.95, 15.88], [-1.69, 4.88, 15.88], [0.0, 1.95, 15.88], [3.38, 1.95, 17.95], [1.69, 4.88, 17.95], [0.0, 1.95, 17.95], [-1.69, 4.88, 17.95], [0.0, 0.0, 18.64], [-1.69, 2.93, 18.64], [3.38, 0.0, 18.64], [1.69, 2.93, 18.64], [-1.69, 2.93, 20.71], [0.0, 0.0, 20.71], [1.69, 2.93, 20.71], [3.38, 0.0, 20.71], [1.69, 0.98, 21.4], [0.0, 3.9, 21.4], [5.07, 0.98, 21.4], [3.38, 3.9, 21.4], [-0.0, 3.91, 23.46], [1.69, 0.98, 23.46], [3.38, 3.91, 23.46], [5.07, 0.98, 23.47], [3.38, 1.95, 24.15], [1.69, 4.88, 24.15], [-0.0, 1.96, 24.15], [-1.69, 4.88, 24.16], [1.66, 4.89, 26.23], [3.39, 1.97, 26.22], [-1.69, 4.88, 26.24], [-0.0, 1.94, 26.22], [-1.68, 2.93, 26.91], [3.37, 5.85, 26.9], [1.69, 2.93, 26.89], [3.36, 0.02, 26.91], [1.68, 2.91, 28.96], [5.07, 0.98, 40.7], [0.57, 0.98, 39.42], [-0.56, 2.93, 37.91], [1.69, 2.94, 36.62], [0.55, 0.96, 33.81], [-0.6, 2.9, 32.52], [5.05, 0.95, 31.01], [0.52, 0.9, 29.63], [1.69, 2.93, 40.7], [3.95, 2.93, 39.42], [2.82, 4.88, 37.91], [-1.69, 4.89, 36.62], [3.91, 2.89, 33.81], [2.81, 4.87, 32.52], [1.67, 2.9, 31.07], [3.98, 2.9, 29.64], [-1.69, 4.88, 40.7], [0.57, 4.88, 39.42], [2.82, 0.98, 37.91], [5.07, 0.98, 36.62], [0.55, 4.84, 33.81], [2.8, 0.93, 32.52], [-1.71, 4.85, 31.0], [0.52, 4.9, 29.65]], "largest_force_eV_per_A": 0.016}, "notes_on_the_results": {"warnings": ["The slab of BAs carries a field, by which its levels are put 0.23 eV higher at the interface than in its middle. The values are less sure for that.", "Alone, the slab of BAs has states deep in its gap, as a face that isn't fully reconstructed does. Its bare levels, the dipole and the work may therefore be far from a real surface's, and so may the line-up where the crystals hardly bond.", "Alone, the slab of BAs has rearranged, moving an atom of B by 3.4 Å. Its bare levels are that slab's, and the work is measured against it."]}, "run_times": ["structure search with the learned potential PET-MAD and D3 (88 atoms): 286 s on 16 vCPUs (AMD EPYC).", "r²SCAN+rVV10 potentials and edges of a bulk crystal in our DFT code (2 atoms): 4 s on 16 vCPUs (AMD EPYC).", "HSE06 band edges of a bulk crystal in our DFT code (2 atoms): 8 s on 16 vCPUs (Intel Xeon).", "r²SCAN+rVV10 relaxation of a slab in our DFT code, 5 runs (24 to 88 atoms): 60 to 413 s each on 16 vCPUs (AMD EPYC).", "r²SCAN+rVV10 single point of a slab in our DFT code, 5 runs (24 to 88 atoms): 41 to 229 s each on 16 vCPUs (AMD EPYC)."]}